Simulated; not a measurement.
{"title": "Diffusion of Ta through TiB₂, as an interstitial", "series": ["Guests in TiB₂, between the sites", "Ta in conducting borides, oxides and phosphides, between the sites"], "method": "Plane-wave PAW DFT in our DFT code, in a neutral periodic cell of the ideal crystal, of fixed size, at 0 K, with no zero-point energy or spin–orbit coupling. The learned potentials PET-MAD-S 1.6 and PET-OMat-S 1.0 proposed starting structures, and give none of the values. r²SCAN relaxed them with quicker settings: a 2×2×2 k-mesh, a smearing of 0.2 eV, coarser grids, larger cores for a host's late metals, and plane waves that fade out around 390 eV. r²SCAN's energies are single points at those structures, on a 6×6×5 mesh (interpolated from a coarser one) with that cutoff at 390 eV and a search for lower electronic and magnetic states, and are extrapolated from a smearing of 0.1 eV to none. PBEsol, RPBE and optB86b-vdW gave single points on the coarse mesh, with spin only where r²SCAN has moments and with those structures stretched to each one's own lattice, and take r²SCAN's correction for the mesh. Tantalum has 13 valence electrons.", "search": "As the barrier was high, each potential led a search of its own. In the one that is kept, the potential found 20 forms and tried 175 paths between them. Over both, r²SCAN made 95 relaxations, screened the saddles that could matter by single points, and made 87 climbing-image elastic bands, from bent starts. No saddle's vibrations were calculated. The search lets the guest push out a host atom that stays near, but adds no other defect to the ideal crystal. This is diffusion through the perfect lattice, while in a real film grain boundaries are often much faster.", "definitions": "The migration barrier is the highest saddle of the lowest path found on which the guest can travel without end, over the defect's lowest form. The highest saddle over the guest's own element is the solution energy plus the barrier. The guest comes from body-centred cubic Ta. A relaxation volume is by how much the defect would swell the crystal at a fixed shape (which the bulk modulus also assumes), and directions are on the conventional cell's three axes.", "known_errors": "Interstitials' barriers in compounds haven't been checked against measurements. In tests, a final mesh 1.6 times as dense moved 9 barriers by 0.01 eV on average (0.4% of their size, and 0.03 eV at most), and 21 vacancies' formation energies by 0.03 eV on average (1.4% of their size, and 0.13 eV at most). Cells of twice the size moved 14 barriers by 0.09 eV on average (3.0% of their size, and 0.39 eV at most), and 12 vacancies' formation energies by 0.07 eV on average (2.3% of their size, and 0.29 eV at most). VASP in our DFT code's place moved 7 barriers by 0.01 eV on average (0.3% of their size, and 0.02 eV at most), and 4 vacancies' formation energies by 0.01 eV on average (0.3% of their size, and 0.02 eV at most). The search can miss a lower path or form. Of 53 routes that a test searched again, twice as hard and with other potentials, 4 ended with a saddle or a resting form over 0.1 eV lower, and 2 with one that much higher, by up to 23% of the barrier. ", "host": {"name": "TiB₂", "structure": "AlB₂ type", "space_group": "P6/mmm (191)", "r²SCAN lattice constants, Å": [3.025, 3.025, 3.222], "r²SCAN bulk modulus, GPa": 263, "supercell": "192 sites, at least 12.1 Å from their images", "formation energy, eV per atom": {"r²SCAN": -1.12, "PBEsol": -1.13, "RPBE": -1.04, "optB86b-vdW": -1.1}, "r²SCAN mean Bader charges, e": {"Ti": 1.54, "B": -0.77}, "r²SCAN chemical potentials, in eV from the pure elements'": {"Ti-rich": {"Ti": 0.0, "B": -1.68}, "B-rich": {"Ti": -3.36, "B": 0.0}}}, "values": {"migration barrier, eV": {"r²SCAN": 3.68, "PBEsol": 3.74, "RPBE": 3.45, "optB86b-vdW": 3.61}, "solution energy, eV": {"r²SCAN": 11.67, "PBEsol": 11.33, "RPBE": 11.31, "optB86b-vdW": 11.21}, "highest saddle over the guest's own element, eV": {"r²SCAN": 15.34, "PBEsol": 15.07, "RPBE": 14.76, "optB86b-vdW": 14.81}, "directions": "That barrier is for travel within the (0 0 1) plane or any equivalent.", "migration barrier in all three dimensions (an upper bound), eV": {"r²SCAN": 4.4, "PBEsol": 4.35, "RPBE": 4.09, "optB86b-vdW": 4.27}, "agreement": "r²SCAN, PBEsol, RPBE and optB86b-vdW put the migration barrier from 3.45 to 3.74 eV, a spread of 8% of r²SCAN's value."}, "rates": {"about": "Each is log₁₀ of a rate in s⁻¹, as ν exp(−E/kT) with that functional's energy. ν is 5.2 THz, the frequency in a sine-shaped well of the limiting hop's r²SCAN height, length and mass. That leaves out the entropy and the number of equivalent hops, which can add two or more decades, and an error of 0.1 eV is 0.75 decades at 400 °C.", "one interstitial's passages over the highest saddle": {"100 °C": {"r²SCAN": -36.9, "PBEsol": -37.8, "RPBE": -33.9, "optB86b-vdW": -36.0}, "400 °C": {"r²SCAN": -14.8, "PBEsol": -15.3, "RPBE": -13.1, "optB86b-vdW": -14.3}, "800 °C": {"r²SCAN": -4.5, "PBEsol": -4.8, "RPBE": -3.5, "optB86b-vdW": -4.2}}}, "the lowest form, in r²SCAN": {"form": "The guest is on a site of Ti, 0.07 Å from its centre. Empty or shared site: Ti (3.0 Å from the guest). An atom of Ti (3.1 Å from the guest) lies off the sites, 1.79 Å from an atom of Ti. An atom of Ti (3.1 Å from the guest) lies off the sites, 1.79 Å from an atom of Ti.", "guest's nearest atoms' distances, Å": {"B": [2.39, 2.39, 2.41, 2.41, 2.43, 2.43, 2.43, 2.43, 2.43, 2.43, 2.45, 2.45], "Ti": [3.06, 3.06, 3.07, 3.07, 3.09, 3.09, 3.09]}, "guest's Bader charge, e": 1.55, "guest's Bader volume, Å³": 11.6, "guest's moment, μB": 0.0, "relaxation volume, Å³": 22.0, "atoms around the guest (x y z from it, Å)": "B -1.47 -0.88 -1.67; B -1.47 0.88 1.67; B 0.06 -1.76 -1.64; B 0.06 1.76 1.64; B 1.58 -0.87 -1.63; B 1.58 0.88 1.62; B 0.08 -1.78 1.66; B 0.08 1.78 -1.66; B 1.58 -0.88 1.63; B 1.58 0.88 -1.63; B -1.43 -0.93 1.76; B -1.42 0.93 -1.76; Ti 1.58 -2.62 0.00; Ti 1.58 2.62 0.00; Ti -1.39 -2.74 0.00; Ti -1.39 2.74 0.00; Ti -2.96 -0.88 0.13; Ti -2.96 0.89 -0.13; Ti 3.09 0.00 0.00; Ti 0.07 0.00 -3.24; Ti 0.07 0.00 3.24"}, "the highest saddle, in r²SCAN": {"on a hop in which": "an atom of Ti moves 1.93 Å and the guest moves 1.54 Å", "guest's nearest atoms' distances, Å": {"Ti": [1.98, 2.32], "B": [2.03, 2.03, 2.31, 2.31, 2.4, 2.4]}, "guest's Bader charge, e": 0.58, "guest's Bader volume, Å³": 12.2, "guest's moment, μB": 0.0, "relaxation volume, Å³": 27.6, "atoms around the guest (x y z from it, Å)": "Ti -0.95 -1.64 -0.60; B 1.22 -0.12 1.62; B -0.72 1.00 1.62; B -0.52 0.88 -2.07; B 1.02 -0.01 -2.07; Ti 1.13 1.96 -0.49; B -2.04 -0.05 1.26; B 0.98 -1.79 1.26; Ti -2.07 1.76 -0.40; Ti 2.56 -0.91 -0.40; B -2.05 -0.07 -2.05; B 0.96 -1.81 -2.05; B -0.54 2.63 1.27; B 2.55 0.85 1.27; Ti -0.52 -0.91 2.88; B -2.08 -1.83 1.31; B -0.55 -2.72 1.31; B -0.52 2.63 -2.05; B 2.53 0.86 -2.05"}, "path": {"about": "Energies here are r²SCAN's with the quicker settings, over form A, which is the lowest with the final ones. These hops can be repeated without end, and each round advances the guest by 1.51 Å along [1 1 0] on average.", "forms": {"A": {"energy, eV": 0.0, "form": "The guest is on a site of Ti, 0.07 Å from its centre. Empty or shared site: Ti (3.0 Å from the guest). An atom of Ti (3.1 Å from the guest) lies off the sites, 1.79 Å from an atom of Ti. An atom of Ti (3.1 Å from the guest) lies off the sites, 1.79 Å from an atom of Ti."}, "B": {"energy, eV": 0.26, "form": "The guest is on a site of Ti, 0.12 Å from its centre. Empty or shared site: Ti (3.1 Å from the guest). An atom of Ti (2.5 Å from the guest) lies off the sites, 1.78 Å from an atom of Ti. An atom of Ti (4.0 Å from the guest) lies off the sites, 1.78 Å from an atom of Ti."}, "C": {"energy, eV": 3.18, "form": "The guest lies off the sites, 1.29 Å from the nearest."}}, "hops": [{"from": "A", "to": "B", "in which": "an atom of Ti moves 0.96 Å and an atom of Ti moves 0.86 Å", "top, eV": 0.77}, {"from": "B", "to": "C", "in which": "an atom of Ti moves 1.93 Å and the guest moves 1.54 Å", "top, eV": 3.62}, {"from": "C", "to": "B", "in which": "an atom of Ti moves 1.93 Å and the guest moves 1.54 Å", "top, eV": 3.62}, {"from": "B", "to": "B", "in which": "an atom of Ti moves 1.59 Å", "top, eV": 1.73}, {"from": "B", "to": "A", "in which": "an atom of Ti moves 0.96 Å and an atom of Ti moves 0.86 Å", "top, eV": 0.77}]}, "run_times": ["r²SCAN relaxation of the perfect supercell, in our DFT code (192 atoms): 76 s on 16 vCPUs (AMD EPYC).", "r²SCAN single points at the full cutoff, on the fine mesh with a search for lower electronic states, and on the coarse mesh, in our DFT code (192 atoms): 831 s on 16 vCPUs (Intel Xeon).", "single points in PBEsol, RPBE, optB86b-vdW, in our DFT code (192 atoms): 170 s on 8 vCPUs (AMD EPYC).", "relaxations of a reference crystal or molecule in each functional, in our DFT code, 8 runs (1 to 36 atoms): 5 to 49 s each on 8 vCPUs (AMD EPYC).", "a search for forms and paths with the learned potential PET-OMat-S 1.0, which only proposes structures, 2 runs (193 atoms): 6,597 to 8,743 s each on 8 vCPUs (AMD EPYC, Intel Xeon).", "a stretch of the search for the lowest path, which is many r²SCAN relaxations and elastic bands, in our DFT code, 6 runs (193 atoms): 2,773 to 9,214 s each on 16 vCPUs (Intel Xeon).", "a stretch of the search for the lowest path, which is many r²SCAN relaxations and elastic bands, in our DFT code, 3 runs (193 atoms): 333 to 2,802 s each on one H100.", "a search for forms and paths with the learned potential PET-MAD-S 1.6, which only proposes structures (193 atoms): 22,847 s on 8 vCPUs (AMD EPYC).", "r²SCAN single points at the full cutoff, on the fine mesh with a search for lower electronic states, and on the coarse mesh, in our DFT code, 5 runs (193 atoms): 33 to 40 s each on one H100.", "single points in PBEsol, RPBE, optB86b-vdW, in our DFT code (193 atoms): 46 s on one H100."]}